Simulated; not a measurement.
{"series": "On the (10-14) face of a dichloride of the CdCl₂ type, a metal atom takes 1 N₂H₄", "what_changes": "the compound", "about": "These values are gathered from the members' own records, and the series may have further members that aren't given here. A pair of members is compared in the methods that have both. The methods disagree on it if two put it in opposite orders, each by more than any stated margin, and it's otherwise too close to tell if one is within that margin. Signs are counted likewise. A percentage is null where the mean size is within the margin. Agreement between methods doesn't show that they're right.", "quantities": [{"quantity": "the energy to take up the last ligand, in eV", "methods_and_checks": ["A model of a step in thermal atomic layer etching. Materials and reagents are varied systematically, so this pair needn't be a known or workable etch. Each value is the energy of its equation's right side less the left, so a large positive one is a very unfavourable step. What isn't in square brackets is a gas. Each gas is the one written molecule, though some would condense or form dimers, as those of Al and Ga do strongly. Plane-wave PAW DFT, with no zero-point terms. Learned potentials proposed the structures, r²SCAN+rVV10 converged them, and any other method is a single point on those. RPBE has no dispersion term, so can put a state that dispersion binds, as it does a large adsorbed molecule, far too high. This sort of step hasn't been checked against measurements on surfaces. With two or more ligands on the atom, one search alone can miss a far lower form. "], "members": [{"member": "CoCl₂", "note": "[surface] + N₂H₄ → [Co with 1 N₂H₄]. With 1 N₂H₄, 1 of the surface's own Cl has gone to a new site, and that state's energy includes this, on which the methods can differ much. HSE06-D3(BJ), RPBE and rev-vdW-DF2 are less sure here.", "r²SCAN+rVV10": -1.4, "HSE06-D3(BJ)": -1.21, "rev-vdW-DF2": -1.39}, {"member": "MgCl₂", "note": "[surface] + N₂H₄ → [Mg with 1 N₂H₄]. With 1 N₂H₄, 1 of the surface's own Cl has gone to a new site, and that state's energy includes this, on which the methods can differ much.", "r²SCAN+rVV10": -1.31, "HSE06-D3(BJ)": -1.24, "rev-vdW-DF2": -1.17, "ωB97M-V": -1.28}, {"member": "MnCl₂", "note": "[surface] + N₂H₄ → [Mn with 1 N₂H₄]. With 1 N₂H₄, 1 of the surface's own Cl has gone to a new site, and that state's energy includes this, on which the methods can differ much. RPBE is less sure here.", "r²SCAN+rVV10": -1.29, "HSE06-D3(BJ)": -1.17, "rev-vdW-DF2": -1.19, "RPBE": -0.54, "ωB97M-V": -1.22}, {"member": "NiCl₂", "note": "[surface] + N₂H₄ → [Ni with 1 N₂H₄]. With 1 N₂H₄, 1 of the surface's own Cl has gone to a new site, and that state's energy includes this, on which the methods can differ much.", "r²SCAN+rVV10": -1.5, "HSE06-D3(BJ)": -1.34, "rev-vdW-DF2": -1.33, "RPBE": -0.5}]}, {"quantity": "the energy for the atom to leave with its ligands, in eV", "methods_and_checks": ["A model of a step in thermal atomic layer etching. Materials and reagents are varied systematically, so this pair needn't be a known or workable etch. Each value is the energy of its equation's right side less the left, so a large positive one is a very unfavourable step. What isn't in square brackets is a gas. Each gas is the one written molecule, though some would condense or form dimers, as those of Al and Ga do strongly. Plane-wave PAW DFT, with no zero-point terms. Learned potentials proposed the structures, r²SCAN+rVV10 converged them, and any other method is a single point on those. RPBE has no dispersion term, so can put a state that dispersion binds, as it does a large adsorbed molecule, far too high. This sort of step hasn't been checked against measurements on surfaces. With two or more ligands on the atom, one search alone can miss a far lower form. "], "members": [{"member": "CoCl₂", "note": "[Co with 1 N₂H₄] → [vacancy] + CoCl₂(N₂H₄). With 1 N₂H₄, 1 of the surface's own Cl has gone to a new site, and that state's energy includes this, on which the methods can differ much. HSE06-D3(BJ), RPBE and rev-vdW-DF2 are less sure here.", "r²SCAN+rVV10": 2.92, "HSE06-D3(BJ)": 2.96, "rev-vdW-DF2": 2.31}, {"member": "MgCl₂", "note": "[Mg with 1 N₂H₄] → [vacancy] + MgCl₂(N₂H₄). With 1 N₂H₄, 1 of the surface's own Cl has gone to a new site, and that state's energy includes this, on which the methods can differ much.", "r²SCAN+rVV10": 3.3, "HSE06-D3(BJ)": 3.37, "rev-vdW-DF2": 2.96, "RPBE": 1.44, "ωB97M-V": 3.33}, {"member": "MnCl₂", "note": "[Mn with 1 N₂H₄] → [vacancy] + MnCl₂(N₂H₄). With 1 N₂H₄, 1 of the surface's own Cl has gone to a new site, and that state's energy includes this, on which the methods can differ much. RPBE is less sure here.", "r²SCAN+rVV10": 2.94, "HSE06-D3(BJ)": 3.05, "rev-vdW-DF2": 2.45, "RPBE": 0.82, "ωB97M-V": 3.14}, {"member": "NiCl₂", "note": "[Ni with 1 N₂H₄] → [vacancy] + NiCl₂(N₂H₄). With 1 N₂H₄, 1 of the surface's own Cl has gone to a new site, and that state's energy includes this, on which the methods can differ much.", "r²SCAN+rVV10": 3.5, "HSE06-D3(BJ)": 3.34, "rev-vdW-DF2": 2.92}]}, {"quantity": "the energy of the whole removal from this site, in eV", "methods_and_checks": ["A model of a step in thermal atomic layer etching. Materials and reagents are varied systematically, so this pair needn't be a known or workable etch. Each value is the energy of its equation's right side less the left, so a large positive one is a very unfavourable step. What isn't in square brackets is a gas. Each gas is the one written molecule, though some would condense or form dimers, as those of Al and Ga do strongly. Plane-wave PAW DFT, with no zero-point terms. Learned potentials proposed the structures, r²SCAN+rVV10 converged them, and any other method is a single point on those. RPBE has no dispersion term, so can put a state that dispersion binds, as it does a large adsorbed molecule, far too high. This sort of step hasn't been checked against measurements on surfaces. With two or more ligands on the atom, one search alone can miss a far lower form. "], "members": [{"member": "CoCl₂", "note": "[surface] + N₂H₄ → [vacancy] + CoCl₂(N₂H₄). HSE06-D3(BJ), RPBE and rev-vdW-DF2 are less sure here.", "r²SCAN+rVV10": 1.52, "HSE06-D3(BJ)": 1.75, "rev-vdW-DF2": 0.92, "RPBE": -0.04, "ωB97M-V": 1.86}, {"member": "MgCl₂", "note": "[surface] + N₂H₄ → [vacancy] + MgCl₂(N₂H₄).", "r²SCAN+rVV10": 1.98, "HSE06-D3(BJ)": 2.12, "rev-vdW-DF2": 1.8, "RPBE": 0.92, "ωB97M-V": 2.05}, {"member": "MnCl₂", "note": "[surface] + N₂H₄ → [vacancy] + MnCl₂(N₂H₄).", "r²SCAN+rVV10": 1.65, "HSE06-D3(BJ)": 1.89, "rev-vdW-DF2": 1.26, "RPBE": 0.28, "ωB97M-V": 1.92}, {"member": "NiCl₂", "note": "[surface] + N₂H₄ → [vacancy] + NiCl₂(N₂H₄).", "r²SCAN+rVV10": 2.01, "HSE06-D3(BJ)": 2.0, "rev-vdW-DF2": 1.59, "RPBE": 0.51, "ωB97M-V": 2.16}], "agreement": {"margin": 0.03, "all methods but RPBE": {"on_each_member's_sign": {"agree": 4, "disagree": 0}, "on_each_pair's_order": {"agree": 5, "disagree": 1}}, "all methods": {"on_each_member's_sign": {"agree": 3, "disagree": 1}, "on_each_pair's_order": {"agree": 5, "disagree": 1}}, "HSE06-D3(BJ) against r²SCAN+rVV10": {"on_each_member's_sign": {"agree": 4, "disagree": 0}, "on_each_pair's_order": {"agree": 5, "disagree": 0, "too_close_to_tell": 1}, "mean_difference": 0.15, "mean_absolute_difference_as_percent_of_the_mean_size": 8.7, "mean_absolute_difference_in_changes_between_members_as_percent_of_their_mean_size": 46.7}, "rev-vdW-DF2 against r²SCAN+rVV10": {"on_each_member's_sign": {"agree": 4, "disagree": 0}, "on_each_pair's_order": {"agree": 5, "disagree": 0, "too_close_to_tell": 1}, "mean_difference": -0.397, "mean_absolute_difference_as_percent_of_the_mean_size": 22.2, "mean_absolute_difference_in_changes_between_members_as_percent_of_their_mean_size": 71.7}, "ωB97M-V against r²SCAN+rVV10": {"on_each_member's_sign": {"agree": 4, "disagree": 0}, "on_each_pair's_order": {"agree": 5, "disagree": 0, "too_close_to_tell": 1}, "mean_difference": 0.208, "mean_absolute_difference_as_percent_of_the_mean_size": 11.6, "mean_absolute_difference_in_changes_between_members_as_percent_of_their_mean_size": 51.7}, "RPBE against r²SCAN+rVV10": {"on_each_member's_sign": {"agree": 3, "disagree": 1}, "on_each_pair's_order": {"agree": 5, "disagree": 0, "too_close_to_tell": 1}, "mean_difference": -1.37, "mean_absolute_difference_as_percent_of_the_mean_size": 76.7, "mean_absolute_difference_in_changes_between_members_as_percent_of_their_mean_size": 90.6}}}, {"quantity": "the energy of the whole removal from the bulk crystal, in eV", "methods_and_checks": ["A model of a step in thermal atomic layer etching. Materials and reagents are varied systematically, so this pair needn't be a known or workable etch. Each value is the energy of its equation's right side less the left, so a large positive one is a very unfavourable step. What isn't in square brackets is a gas. Each gas is the one written molecule, though some would condense or form dimers, as those of Al and Ga do strongly. Plane-wave PAW DFT, with no zero-point terms. Learned potentials proposed the structures, r²SCAN+rVV10 converged them, and any other method is a single point on those. RPBE has no dispersion term, so can put a state that dispersion binds, as it does a large adsorbed molecule, far too high. This sort of step hasn't been checked against measurements on surfaces. With two or more ligands on the atom, one search alone can miss a far lower form. "], "members": [{"member": "CoCl₂", "note": "[Co's share of the crystal] + N₂H₄ → CoCl₂(N₂H₄).", "r²SCAN+rVV10": 0.97, "HSE06-D3(BJ)": 1.08, "rev-vdW-DF2": 0.68, "RPBE": -0.14, "ωB97M-V": 1.13}, {"member": "MgCl₂", "note": "[Mg's share of the crystal] + N₂H₄ → MgCl₂(N₂H₄).", "r²SCAN+rVV10": 1.31, "HSE06-D3(BJ)": 1.43, "rev-vdW-DF2": 1.14, "RPBE": 0.46, "ωB97M-V": 1.36}, {"member": "MnCl₂", "note": "[Mn's share of the crystal] + N₂H₄ → MnCl₂(N₂H₄).", "r²SCAN+rVV10": 1.13, "HSE06-D3(BJ)": 1.28, "rev-vdW-DF2": 0.85, "RPBE": 0.07, "ωB97M-V": 1.3}, {"member": "NiCl₂", "note": "[Ni's share of the crystal] + N₂H₄ → NiCl₂(N₂H₄).", "r²SCAN+rVV10": 1.2, "HSE06-D3(BJ)": 1.26, "rev-vdW-DF2": 0.87, "RPBE": 0.01, "ωB97M-V": 1.32}], "agreement": {"margin": 0.03, "all methods but RPBE": {"on_each_member's_sign": {"agree": 4, "disagree": 0}, "on_each_pair's_order": {"agree": 5, "disagree": 0, "too_close_to_tell": 1}}, "all methods": {"on_each_member's_sign": {"agree": 2, "disagree": 1, "too_close_to_tell": 1}, "on_each_pair's_order": {"agree": 5, "disagree": 1}}, "HSE06-D3(BJ) against r²SCAN+rVV10": {"on_each_member's_sign": {"agree": 4, "disagree": 0}, "on_each_pair's_order": {"agree": 5, "disagree": 0, "too_close_to_tell": 1}, "mean_difference": 0.11, "mean_absolute_difference_as_percent_of_the_mean_size": 9.5, "mean_absolute_difference_in_changes_between_members_as_percent_of_their_mean_size": 25.7}, "rev-vdW-DF2 against r²SCAN+rVV10": {"on_each_member's_sign": {"agree": 4, "disagree": 0}, "on_each_pair's_order": {"agree": 5, "disagree": 0, "too_close_to_tell": 1}, "mean_difference": -0.267, "mean_absolute_difference_as_percent_of_the_mean_size": 23.2, "mean_absolute_difference_in_changes_between_members_as_percent_of_their_mean_size": 45.0}, "ωB97M-V against r²SCAN+rVV10": {"on_each_member's_sign": {"agree": 4, "disagree": 0}, "on_each_pair's_order": {"agree": 5, "disagree": 0, "too_close_to_tell": 1}, "mean_difference": 0.125, "mean_absolute_difference_as_percent_of_the_mean_size": 10.8, "mean_absolute_difference_in_changes_between_members_as_percent_of_their_mean_size": 36.7}, "RPBE against r²SCAN+rVV10": {"on_each_member's_sign": {"agree": 2, "disagree": 1, "too_close_to_tell": 1}, "on_each_pair's_order": {"agree": 5, "disagree": 1}, "mean_difference": -1.05, "mean_absolute_difference_as_percent_of_the_mean_size": 91.3, "mean_absolute_difference_in_changes_between_members_as_percent_of_their_mean_size": 98.2}}}]}